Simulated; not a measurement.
{"series": "Pairs of Be on a site of B with a defect on a site of B in zinc-blende BN, at the charge -1", "what_changes": "the partner", "about": "These values are gathered from the members' own records, and the series may have further members that aren't given here. A pair of members is compared in the methods that have both. The methods disagree on it if two put it in opposite orders, each by more than any stated margin, and it's otherwise too close to tell if one is within that margin. Signs are counted likewise. A percentage is null where the mean size is within the margin. Agreement between methods doesn't show that they're right.", "quantities": [{"quantity": "the relaxation volume with the Fermi level tied to the valence band's edge, in Å³", "methods_and_checks": ["Plane-wave PAW DFT, from supercells' stresses, with each method on its own lattice. Against measurements, and as a share of their mean size, HSE06 missed the volumes of 12 dopants in Si, Ge, GaAs and diamond by 20% on average, the pressure shifts of 16 levels in Si, Ge, GaAs and InP by 19%, and the traceless dipoles of 6 defects in Si and diamond by 26%, with every clear sign right. Most of those levels' shifts are largely the band's own. No other host was checked, and so no oxide or nitride."], "members": [{"member": "Be on a site of B", "HSE06": 5.5, "DD-r²SCAN": 5.5, "r²SCAN": 5.4, "HSEsol": 5.3}, {"member": "Mg on a site of B", "HSE06": 12.4, "DD-r²SCAN": 12.4, "r²SCAN": 12.6}, {"member": "a vacancy of B", "note": "In the search this pair lay above its separated parts at every Fermi level, so it isn't bound, and would last only while they can't move.", "HSE06": 4.1, "DD-r²SCAN": 4.1, "r²SCAN": 4.1}], "agreement": {"margin": 0.7, "all methods": {"on_each_member's_sign": {"agree": 3, "disagree": 0}, "on_each_pair's_order": {"agree": 3, "disagree": 0}}, "DD-r²SCAN against HSE06": {"on_each_member's_sign": {"agree": 3, "disagree": 0}, "on_each_pair's_order": {"agree": 3, "disagree": 0}, "mean_difference": 0.0, "mean_absolute_difference_as_percent_of_the_mean_size": 0.0, "mean_absolute_difference_in_changes_between_members_as_percent_of_their_mean_size": 0.0}, "r²SCAN against HSE06": {"on_each_member's_sign": {"agree": 3, "disagree": 0}, "on_each_pair's_order": {"agree": 3, "disagree": 0}, "mean_difference": 0.0333, "mean_absolute_difference_as_percent_of_the_mean_size": 1.4, "mean_absolute_difference_in_changes_between_members_as_percent_of_their_mean_size": 3.6}}}]}